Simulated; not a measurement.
{"material": "Fm-3m Co₂MnGe(110) on F-43m CdS(110)", "family": "metals on semiconductors and insulators", "design": {"substrate": "CdS F-43m", "film": "Co2MnGe", "fit": 1}, "method": "One abrupt interface between two stoichiometric slabs in vacuum, at 0 K, with the film strained to the substrate. Indices are on the axes of each space group's standard setting. Each crystal was relaxed beforehand in r²SCAN+rVV10 in VASP. The learned potential PET-MAD ranked its faces and endings, and with D3 chose the arrangement, and but for magnetic metals and some other magnets set the film's thinning and inner displacements and each slab's far face, which DFT holds as they are. r²SCAN+rVV10 in our DFT code (PAW, 480 eV, dipole correction) relaxed up to 6 Å on each side of the interface, and the same atoms of each slab alone, for up to three pairs of endings. The values are those of the pair with the highest work of separation less the cost of its two cuts, which is the potential's less what the bare slabs gain in DFT. Band edges are those of the unstrained bulk crystals in HSE06, plus any spin–orbit shift from r²SCAN in VASP, lined up by the atoms' potentials in each slab's middle, and followed to the interface along any field there.", "check_against_measurements": {"summary": "The barriers were compared with published measurements on 249 pairs, whatever face was measured and with a pair's two barriers related by its measured gap, and were 0.45 eV off for electrons and 0.53 for holes (root mean square), with the largest misses on wide gaps. Their differences between two substrates under one metal beat predicting none, though for electrons only narrowly without the gaps of over 5 eV, but those between two metals on one substrate didn't: they were 0.44 eV off against 0.38, though 70% of those measured at 0.2 eV or more had the right sign. The works were compared with those of 62 pairs, mostly from liquid drops on ceramics or glass and then raised by 28% (the median by which the solid metals' calculated surface energies exceed their liquids' measured surface tensions), and were 0.76 J/m² too high on average, most of all on nitrides, SiC and diamond, and their differences were worse than predicting none (1.04 against 0.54 J/m²). The dipole is unchecked. Where two metals' barriers were calculated to differ by 0.65 eV or more, the measured difference was typically a third of that, so a ranking of metals is the calculation's, and may not hold in real contacts. The 25 electron barriers that were calculated at 0.6 eV or less, with 1.5 eV or more for holes, were 0.5 eV too low on average. About a fifth of the library was added after this comparison: most of its magnets, ordered alloys and semimetals, every crystal of over 24 atoms, and those with Pr, Nd or a noble gas. Eleven electron barriers with those metals, seven of them Cr's, were then 0.77 eV off, or 0.43 without Cr on BN, which was 2.2 eV too low. Three more were stopped unfinished.", "properties": {"electron barrier": {"bar": "missed, with an error in a change of substrate of 0.63 eV, against a bar of 0.40 and 1.31 for predicting no change", "least_change_taken_as_resolved": "0.65 eV"}, "hole barrier": {"bar": "missed, with an error in a change of substrate of 0.80 eV, against a bar of 0.40 and 1.71 for predicting no change", "least_change_taken_as_resolved": "0.8 eV"}}, "failed": {"a barrier's change between two metals on one substrate": "an error of 0.44 eV, against a bar of 0.40 and 0.38 for predicting no change", "work of separation": "an error in a change of 1.04 J/m², against a bar of 0.45 and 0.54 for predicting no change"}}, "known_limit": "Against measurements of liquid metals on crystals with a gap, this method's works of separation did worse than predicting no change. They are those of ideal, clean faces, and can be many times the measured ones, above all on diamond, SiC and nitrides. Our DFT code often warns that a k-mesh, which is shifted off Γ, lacks the crystal's symmetry. For 107 bulk crystals with that warning, the HSE06 gaps were within 0.1 eV of VASP's. Its effect on the slabs is untested.", "warnings": ["r²SCAN often makes a magnetic metal's moments too large, as it may Co₂MnGe's.", "Nothing tests how far the two crystals would react in time, or whether this interface could be grown. Other faces, endings or oxygen contents can give very different values."], "caution": "Some of these results are doubtful; see the notes after them.", "substrate": {"formula": "CdS", "space_group": "F-43m", "lattice_lengths_A": [5.862, 5.862, 5.862], "face": "(110)", "cells_in_the_ending": 1, "outer_planes_before_relaxing": "CdS, CdS at 2.1 Å", "on_the_relaxed_bare_face": "each element's outermost atom lies at a depth of 0.0 Å for S and 0.7 Å for Cd", "hse06_gap_eV": 2.11, "r2scan_rvv10_gap_without_spin_orbit_coupling_eV": 1.5, "spin_orbit_coupling_included": true, "bare_ionisation_energy_eV": 6.69, "bare_electron_affinity_eV": 4.58}, "film": {"formula": "Co2MnGe", "space_group": "Fm-3m", "lattice_lengths_A": [5.669, 5.669, 5.669], "face": "(110)", "cells_in_the_ending": 1, "outer_planes_before_relaxing": "Co₂MnGe, Co₂MnGe at 2.0 Å", "on_the_relaxed_bare_face": "each element's outermost atom lies at a depth of 0.0 Å for Co, 0.0 Å for Mn and 0.1 Å for Ge", "note": "The lattice lengths are the unstrained crystal's, and the bare levels the strained film's.", "bare_work_function_eV": 4.67}, "fit": "1 cell of Co₂MnGe(110) on 1 of CdS(110), with [1-10] along [1-10], in 24.3 Å² and 46 atoms; the film is strained by +3.4% and +3.4% in the plane and −3.7% along its normal", "values": {"electron_barrier_eV": -0.19, "hole_barrier_eV": 2.3, "work_of_separation_J_per_m2": 1.61, "shortest_distance_across_A": 2.21, "interface_dipole_eV": 0.27}, "standard_errors": {"electron_barrier_eV": 0.2, "hole_barrier_eV": 0.2, "interface_dipole_eV": 0.2}, "definitions": {"electron_barrier_eV": "The substrate's conduction edge less the Fermi level.", "hole_barrier_eV": "The Fermi level less the substrate's valence edge.", "work_of_separation_J_per_m2": "The energy to part the interface into two relaxed slabs, with the film still strained.", "shortest_distance_across_A": "The shortest distance between an atom of the substrate and one of the film.", "interface_dipole_eV": "How far joining raises the film's levels against the substrate's, from where a common vacuum level puts them.", "standard_errors": "Rough allowances for tied endings, a field in a slab, charge in r²SCAN's bands or a semimetal's gap on the k-mesh. They aren't statistical, and leave out the method's own error."}, "search": ["the learned potential PET-MAD, with D3's dispersion, relaxed 32 placings, and has a work of separation of 1.67 J/m² for this one", "CdS ends, before relaxing and in one cell of its face, in CdS, CdS at 2.1 Å", "Co₂MnGe ends, before relaxing and in one cell of its face, in Co₂MnGe, Co₂MnGe at 2.0 Å", "the potential has no spin, and was given Ni in place of Co and Cr in place of Mn", "in the search, magnetic Co₂MnGe kept its bulk's structure throughout"], "other_endings": [], "bonding": "shortest distance across 2.21 Å (Co–S, the film's atom first); contacts within 1.17 times their covalent radii and 0.7 Å of both atoms' shortest: Co–S 8.2 per nm² at 2.21–2.32 Å, Mn–S 8.2 per nm² at 2.56–2.79 Å, Ge–Cd 4.1 per nm² at 2.59 Å, Co–Cd 4.1 per nm² at 2.71 Å, Mn–Cd 4.1 per nm² at 2.93 Å", "magnetism": ["bulk Co₂MnGe is ferromagnetic, with 1.0 µB on Co and 3.2 µB on Mn and 5.0 µB for each formula unit, which came lowest from 10 collinear starts in VASP's r²SCAN before it was relaxed, by 159 meV for each magnetic atom; longer and non-collinear orders weren't tried, and the real crystal's may differ", "in our DFT code's spheres, which differ from VASP's, its magnetic atoms nearest the interface have 1.1 to 1.4 µB on Co and 3.6 µB on Mn, against 1.5 µB on Co and 3.7 µB on Mn at the bare face; inside the slab they have 1.1 µB on Co and 3.2 µB on Mn", "with spins started as in the bulk, the joined cell has 33.6 µB, and its parts 34.1"], "moments_of_the_structures_atoms_bohr_magnetons": [-0.0, -0.0, -0.0, -0.0, -0.0, -0.0, -0.0, -0.0, -0.0, -0.0, -0.0, -0.0, -0.0, -0.0, -0.0, 0.0, 0.0, -0.0, -0.0, 0.0, -0.01, 0.04, 1.53, 1.53, 3.62, -0.06, 1.1, 1.11, 3.19, -0.04, 1.08, 1.07, 3.22, -0.04, 1.06, 1.06, 3.2, -0.04, 1.19, 1.14, 3.23, -0.04, 1.11, 1.36, 3.64, -0.02], "structure": {"cell_A": [[4.145, 0.0, 0.0], [0.0, 5.862, 0.0], [0.0, 0.0, 46.08]], "symbols": "Cd S Cd S Cd S Cd S Cd S Cd S Cd S Cd S Cd S Cd S Cd S Co Co Mn Ge Co Co Mn Ge Co Co Mn Ge Co Co Mn Ge Co Co Mn Ge Co Co Mn Ge", "substrate_atoms": 22, "positions_from_the_learned_potential_A": [[0.01, 0.44, 7.43], [2.08, 1.59, 6.78], [2.08, 2.96, 8.88], [0.01, 4.42, 9.05], [0.0, 0.05, 11.11], [2.08, 1.51, 11.02], [2.07, 2.93, 13.12], [0.0, 4.4, 13.12], [0.0, 0.0, 15.19], [2.07, 1.47, 15.19], [2.07, 2.93, 17.27], [0.0, 4.4, 17.27], [0.0, 0.0, 19.34], [2.07, 1.47, 19.34], [2.07, 2.93, 21.41], [0.0, 4.4, 21.41], [4.14, 0.07, 23.37], [2.07, 1.51, 23.55], [2.06, 2.97, 25.6], [4.13, 4.42, 25.44], [4.11, 5.84, 27.41], [1.94, 1.78, 27.92], [3.49, 0.14, 39.3], [3.49, 3.07, 39.3], [1.42, 4.54, 39.3], [1.42, 1.61, 39.3], [1.42, 3.07, 37.37], [1.42, 0.14, 37.37], [3.49, 1.61, 37.37], [3.49, 4.54, 37.37], [3.49, 0.14, 35.44], [3.49, 3.07, 35.44], [1.42, 4.54, 35.44], [1.42, 1.61, 35.44], [1.42, 3.07, 33.51], [1.42, 0.14, 33.51], [3.49, 1.61, 33.51], [3.49, 4.54, 33.51], [3.49, 0.14, 31.58], [3.49, 3.07, 31.58], [1.42, 4.54, 31.58], [1.42, 1.61, 31.58], [1.42, 3.07, 29.65], [1.42, 0.14, 29.65], [3.49, 1.61, 29.65], [3.49, 4.54, 29.65]], "relaxed_positions_A": [[0.01, 0.44, 7.43], [2.08, 1.59, 6.78], [2.08, 2.96, 8.88], [0.01, 4.42, 9.05], [0.0, 0.05, 11.11], [2.08, 1.51, 11.02], [2.07, 2.93, 13.12], [0.0, 4.4, 13.12], [0.0, 0.0, 15.19], [2.07, 1.47, 15.19], [2.07, 2.93, 17.27], [0.0, 4.4, 17.27], [0.0, 0.0, 19.34], [2.07, 1.47, 19.34], [2.07, 2.93, 21.41], [0.0, 4.4, 21.41], [4.1, 0.03, 23.44], [2.03, 1.48, 23.51], [1.97, 2.87, 25.64], [4.04, 4.36, 25.46], [4.24, 5.59, 27.58], [1.9, 1.84, 28.0], [3.81, 0.23, 39.52], [3.81, 3.16, 39.52], [1.73, 4.63, 39.52], [1.73, 1.69, 39.52], [1.73, 3.16, 37.59], [1.73, 0.23, 37.59], [3.81, 1.69, 37.59], [3.81, 4.63, 37.59], [3.81, 0.23, 35.66], [3.81, 3.16, 35.66], [1.73, 4.63, 35.66], [1.73, 1.69, 35.66], [1.74, 3.15, 33.68], [1.74, 0.24, 33.68], [3.81, 1.69, 33.71], [3.81, 4.63, 33.69], [3.81, 0.26, 31.71], [3.82, 3.13, 31.76], [1.74, 4.65, 31.71], [1.74, 1.69, 31.73], [1.74, 3.19, 29.74], [1.75, 0.23, 29.66], [3.83, 1.73, 29.68], [3.79, 4.57, 29.92]], "largest_force_eV_per_A": 0.074}, "notes_on_the_results": {"warnings": ["The Fermi level has reached r²SCAN's own conduction band, whose carriers hold it back, so the barriers are less sure. The edges are read just behind the relaxed atoms.", "A negative barrier's size isn't reliable, since the edges were corrected after the charge had settled, and the k-mesh misses the band's extremum. It means that there is little or no barrier, and that the other is about the gap."]}, "run_times": ["structure search with the learned potential PET-MAD and D3 (46 atoms): 140 s on 16 vCPUs (AMD EPYC).", "r²SCAN+rVV10 potentials and edges of a bulk crystal in our DFT code (2 atoms): 13 s on 16 vCPUs (Intel Xeon).", "HSE06 band edges of a bulk crystal in our DFT code (2 atoms): 7 s on 16 vCPUs (Intel Xeon).", "r²SCAN+rVV10 relaxation of a slab in our DFT code, 3 runs (22 to 46 atoms): 25 to 1,789 s each on 16 vCPUs (Intel Xeon).", "r²SCAN+rVV10 single point of a slab in our DFT code, 3 runs (22 to 46 atoms): 24 to 355 s each on 16 vCPUs (AMD EPYC, Intel Xeon)."]}